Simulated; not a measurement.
{"series": "Selective deposition: Hf(MeCp)₂Me₂ [dimethylbis(methylcyclopentadienyl)hafnium] on a layer of BuSH [butanethiol] on each surface", "what_changes": "the surface", "about": "These values are gathered from the members' own records, and the series may have further members that aren't given here. A pair of members is compared in the methods that have both. The methods disagree on it if two put it in opposite orders, each by more than any stated margin, and it's otherwise too close to tell if one is within that margin. Signs are counted likewise. A percentage is null where the mean size is within the margin. Agreement between methods doesn't show that they're right.", "quantities": [{"quantity": "the whole precursor's adsorption energy on the full layer, in eV", "methods_and_checks": ["Plane-wave PAW DFT on slabs in the DFT code. Learned potentials proposed the structures, r²SCAN+rVV10 converged them, and any other method is a single point on those. Energies have no zero-point terms. Each member has the fastest of its searched reactions, by transition-state theory at 250 °C and 10 Pa, so the sort can change along the series. A product can fall back until its by-product leaves, or until a further step uses it up, which is assumed to take a second. An H atom that splits off an arriving molecule on a metal is assumed not to return. The layer is one packing in a small periodic cell, on an ideal slab, and a missing molecule repeats in every cell. A real layer has a range of gaps, and boundaries and dirt, and can spread aside to make room. A co-reactant can also change it, as by hydrolysing a silane's remaining ligands. So these numbers don't say whether a real film grows. No barrier in a layer has been checked against a measurement. Forty cases on layers were searched again, from another seed and with twice the effort. In r²SCAN+rVV10, 76 bound states moved by 0.06 eV on average (5% of the binding), and three were lower by 0.2 to 0.9 eV. 126 reactions' tops moved by 0.15 eV (13% of their mean distance from the gas's level): 12 were lower by 0.2 to 1.3 eV, and 14 higher by 0.2 to 1.0. So the fastest rate at 250 °C moved over a hundredfold on 17 of 75 faces. Both searches share their potentials and their rules for sites, and can miss the same path. These are calculated steps on ideal slabs, and no forecast of whether or where a film grows, even where the methods agree. A rule that we built on such steps called 22 of 50 published cases of selective deposition rightly (44%), where always saying “no selectivity” gets 25."], "members": [{"member": "amorphous HfO₂ with 6.7 OH per nm²", "r²SCAN+rVV10": -0.8, "rev-vdW-DF2": -0.73, "optB88-vdW": -1.09, "HSE06-D3(BJ)": -0.85, "ωB97M-V": -0.96}, {"member": "bare Ru(0001)", "r²SCAN+rVV10": -0.6, "rev-vdW-DF2": -0.51, "optB88-vdW": -0.8}]}, {"quantity": "the energy of the fastest reaction's top on the full layer, from the reactants, in eV"}, {"quantity": "the whole precursor's adsorption energy on the layer with one molecule missing, in eV", "methods_and_checks": ["Plane-wave PAW DFT on slabs in the DFT code. Learned potentials proposed the structures, r²SCAN+rVV10 converged them, and any other method is a single point on those. Energies have no zero-point terms. Each member has the fastest of its searched reactions, by transition-state theory at 250 °C and 10 Pa, so the sort can change along the series. A product can fall back until its by-product leaves, or until a further step uses it up, which is assumed to take a second. An H atom that splits off an arriving molecule on a metal is assumed not to return. The layer is one packing in a small periodic cell, on an ideal slab, and a missing molecule repeats in every cell. A real layer has a range of gaps, and boundaries and dirt, and can spread aside to make room. A co-reactant can also change it, as by hydrolysing a silane's remaining ligands. So these numbers don't say whether a real film grows. No barrier in a layer has been checked against a measurement. Forty cases on layers were searched again, from another seed and with twice the effort. In r²SCAN+rVV10, 76 bound states moved by 0.06 eV on average (5% of the binding), and three were lower by 0.2 to 0.9 eV. 126 reactions' tops moved by 0.15 eV (13% of their mean distance from the gas's level): 12 were lower by 0.2 to 1.3 eV, and 14 higher by 0.2 to 1.0. So the fastest rate at 250 °C moved over a hundredfold on 17 of 75 faces. Both searches share their potentials and their rules for sites, and can miss the same path. These are calculated steps on ideal slabs, and no forecast of whether or where a film grows, even where the methods agree. A rule that we built on such steps called 22 of 50 published cases of selective deposition rightly (44%), where always saying “no selectivity” gets 25."], "members": [{"member": "amorphous HfO₂ with 6.7 OH per nm²", "r²SCAN+rVV10": -0.87, "rev-vdW-DF2": -0.83, "optB88-vdW": -1.17, "HSE06-D3(BJ)": -0.99, "ωB97M-V": -1.02}, {"member": "bare Ru(0001)", "r²SCAN+rVV10": -0.7, "rev-vdW-DF2": -0.63, "optB88-vdW": -0.95}]}, {"quantity": "the energy of the fastest reaction's top on the layer with one molecule missing, from the reactants, in eV"}]}